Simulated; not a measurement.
{"material": "R-3m RbPrSe₂(10-14) on Fd-3m Si(110)", "family": "junctions of semiconductors and insulators", "design": {"substrate": "Si", "film": "RbPrSe2", "fit": 1}, "method": "One abrupt interface between two stoichiometric slabs in vacuum, at 0 K, with the film strained to the substrate. Indices are on the axes of each space group's standard setting. Each crystal was relaxed beforehand in r²SCAN+rVV10 in VASP. The learned potential PET-MAD ranked its faces and endings, and with D3 chose the arrangement, and but for magnetic metals and some other magnets set the film's thinning and inner displacements and each slab's far face, which DFT holds as they are. r²SCAN+rVV10 in our DFT code (PAW, 480 eV, dipole correction) relaxed up to 6 Å on each side of the interface, and the same atoms of each slab alone, for up to three pairs of endings. The values are those of the pair with the highest work of separation less the cost of its two cuts, which is the potential's less what the bare slabs gain in DFT. Band edges are those of the unstrained bulk crystals in HSE06, plus any spin–orbit shift from r²SCAN in VASP, lined up by the atoms' potentials in each slab's middle, and followed to the interface along any field there.", "check_against_measurements": {"summary": "The valence offsets were compared with published measurements on 103 pairs, whatever face was measured, and the conduction offsets on 40, many of them derived from measured gaps. They were 0.91 and 0.93 eV off (root mean square). Half of the valence offsets were within 0.38 eV, but 19 missed by over 1 eV, and the worst by 3.9 eV. Sorted afterwards, those with a face that is said to be made neutral by a partly filled plane, or with a warning of a field, did no better than predicting no change, and those with a gap of over 6 eV were about 1.2 eV off. The work and the dipole are unchecked. About a fifth of the library was added after this comparison: most of its magnets, ordered alloys and semimetals, every crystal of over 24 atoms, and those with Pr, Nd or a noble gas.", "properties": {"valence offset": {"bar": "missed, with a mean error in a change of 0.92 eV, against a bar of 0.35 and 1.76 for predicting no change", "least_change_taken_as_resolved": "0.95 eV"}, "conduction offset": {"bar": "missed, with a mean error in a change of 0.70 eV, against a bar of 0.35 and 1.42 for predicting no change", "least_change_taken_as_resolved": "0.95 eV"}}}, "known_limit": "Our DFT code often warns that a k-mesh, which is shifted off Γ, lacks the crystal's symmetry. For 107 bulk crystals with that warning, the HSE06 gaps were within 0.1 eV of VASP's. Its effect on the slabs is untested.", "warnings": ["The 4f electrons of Pr are held in the core, as for a trivalent atom, by pslibrary's PAW files with an added f projector that was set by agreement with VASP.", "In real RbPrSe₂, 4f levels can lie inside this gap, which may then be narrower, and neither code has them.", "Nothing tests how far the two crystals would react in time, or whether this interface could be grown. Other faces, endings or oxygen contents can give very different values."], "caution": "Some of these results are doubtful; see the notes after them.", "substrate": {"formula": "Si", "space_group": "Fd-3m", "lattice_lengths_A": [5.431, 5.431, 5.431], "face": "(110)", "cells_in_the_ending": 1, "outer_planes_before_relaxing": "Si₂, Si₂ at 1.9 Å", "hse06_gap_eV": 1.12, "r2scan_rvv10_gap_without_spin_orbit_coupling_eV": 0.72, "spin_orbit_coupling_included": false, "bare_ionisation_energy_eV": 5.51, "bare_electron_affinity_eV": 4.4}, "film": {"formula": "RbPrSe2", "space_group": "R-3m", "lattice_lengths_A": [4.378, 4.378, 23.768], "face": "(10-14)", "cells_in_the_ending": 1, "outer_planes_before_relaxing": "RbPrSe, Se at 0.4 Å", "on_the_relaxed_bare_face": "each element's outermost atom lies at a depth of 0.0 Å for Se, 0.0 Å for Rb and 0.4 Å for Pr", "note": "The lattice lengths are the unstrained crystal's, and the bare levels the strained film's.", "hse06_gap_eV": 2.51, "r2scan_rvv10_gap_without_spin_orbit_coupling_eV": 2.19, "spin_orbit_coupling_included": true, "bare_ionisation_energy_eV": 4.99, "bare_electron_affinity_eV": 2.47}, "fit": "3 cells of RbPrSe₂(10-14) on 6 of Si(110), with [20-2-1] along [1-1-1], in 125.1 Å² and 228 atoms; the film is strained by +1.3% and +0.1% in the plane and +0.0% along its normal", "values": {"valence_offset_eV": -1.01, "conduction_offset_eV": 0.39, "work_of_separation_J_per_m2": 0.72, "shortest_distance_across_A": 2.36, "interface_dipole_eV": -1.53, "alignment": "straddling (type I), with the lower conduction edge in Si and the higher valence edge in Si"}, "standard_errors": {}, "definitions": {"valence_offset_eV": "The film's valence edge less the substrate's.", "conduction_offset_eV": "The film's conduction edge less the substrate's.", "work_of_separation_J_per_m2": "The energy to part the interface into two relaxed slabs, with the film still strained.", "shortest_distance_across_A": "The shortest distance between an atom of the substrate and one of the film.", "interface_dipole_eV": "How far joining raises the film's levels against the substrate's, from where a common vacuum level puts them."}, "search": ["the learned potential PET-MAD, with D3's dispersion, relaxed 32 placings, and has a work of separation of 0.79 J/m² for this one", "Si ends, before relaxing and in one cell of its face, in Si₂, Si₂ at 1.9 Å", "RbPrSe₂ ends, before relaxing and in one cell of its face, in RbPrSe, Se at 0.4 Å", "the far face of Si, away from the interface, is capped with hydrogen, which the count of atoms includes", "the potential has no spin, and was given La in place of Pr"], "other_endings": [], "bonding": "shortest distance across 2.36 Å (Se–Si, the film's atom first); contacts within 1.17 times their covalent radii and 0.7 Å of both atoms' shortest: Se–Si 2.4 per nm² at 2.36–2.41 Å, Pr–Si 4.8 per nm² at 3.02–3.50 Å, Rb–Si 4.8 per nm² at 3.33–3.84 Å", "structure": {"cell_A": [[7.681, 5.431, 0.0], [-7.681, 10.862, 0.0], [0.0, 0.0, 56.0]], "symbols": "Si Si Si Si Si Si Si Si Si Si Si Si Si Si Si Si Si Si Si Si Si Si Si Si H H Si Si Si Si Si Si Si Si Si Si Si Si Si Si Si Si Si Si Si Si Si Si Si Si H H Si Si Si Si Si Si Si Si Si Si Si Si Si Si Si Si Si Si Si Si Si Si Si Si H H Si Si Si Si Si Si Si Si Si Si Si Si Si Si Si Si Si Si Si Si Si Si Si Si H H Si Si Si Si Si Si Si Si Si Si Si Si Si Si Si Si Si Si Si Si Si Si Si Si H H Si Si Si Si Si Si Si Si Si Si Si Si Si Si Si Si Si Si Si Si Si Si Si Si H H Se Rb Pr Se Se Rb Pr Se Se Rb Pr Se Se Rb Pr Se Se Rb Pr Se Se Rb Pr Se Se Rb Pr Se Se Rb Pr Se Se Rb Pr Se Se Rb Pr Se Se Rb Pr Se Se Rb Pr Se Se Rb Pr Se Se Rb Pr Se Se Rb Pr Se Se Rb Pr Se Se Rb Pr Se Se Rb Pr Se", "substrate_atoms": 156, "positions_from_the_learned_potential_A": [[-3.83, 6.79, 8.47], [-1.91, 5.45, 8.47], [-1.91, 9.51, 10.37], [-3.83, 8.15, 10.37], [-3.84, 6.79, 12.28], [-1.92, 5.44, 12.28], [-1.92, 9.5, 14.2], [-3.84, 8.15, 14.2], [-3.84, 6.79, 16.12], [-1.92, 5.43, 16.12], [-1.92, 9.5, 18.04], [-3.84, 8.15, 18.04], [-3.84, 6.79, 19.96], [-1.92, 5.43, 19.96], [-1.92, 9.5, 21.88], [-3.84, 8.15, 21.88], [-3.84, 6.79, 23.8], [-1.92, 5.43, 23.8], [-1.92, 9.5, 25.71], [-3.83, 8.12, 25.77], [-3.88, 6.83, 27.78], [-1.95, 5.46, 27.78], [-1.91, 9.63, 29.61], [-3.88, 8.31, 29.67], [-3.83, 7.65, 7.25], [-1.91, 4.58, 7.25], [-3.83, 12.22, 8.47], [-1.91, 10.88, 8.47], [-1.91, 14.94, 10.37], [3.85, 2.72, 10.37], [-3.84, 12.22, 12.28], [-1.92, 10.87, 12.28], [-1.92, 14.94, 14.2], [-3.84, 13.58, 14.2], [-3.84, 12.22, 16.12], [-1.92, 10.86, 16.12], [5.76, 4.07, 18.04], [3.84, 2.72, 18.04], [-3.84, 12.22, 19.96], [-1.92, 10.86, 19.96], [-1.92, 14.94, 21.88], [3.84, 2.72, 21.88], [-3.84, 12.22, 23.8], [-1.92, 10.86, 23.8], [-1.92, 14.89, 25.66], [-3.85, 13.56, 25.71], [-3.81, 12.19, 27.63], [-1.89, 10.85, 27.62], [5.79, 4.3, 29.61], [3.92, 2.99, 29.23], [-3.83, 13.09, 7.25], [-1.91, 10.01, 7.25], [0.01, 1.35, 8.47], [-5.75, 10.88, 8.47], [1.93, 4.08, 10.37], [0.01, 2.72, 10.37], [0.0, 1.36, 12.28], [-5.76, 10.87, 12.28], [1.92, 4.07, 14.2], [0.0, 2.72, 14.2], [0.0, 1.36, 16.12], [-5.76, 10.86, 16.12], [1.92, 4.07, 18.04], [0.0, 2.72, 18.04], [-0.0, 1.36, 19.96], [-5.76, 10.86, 19.96], [1.92, 4.07, 21.88], [0.0, 2.72, 21.88], [0.0, 1.36, 23.8], [-5.76, 10.86, 23.8], [1.92, 4.08, 25.71], [-0.01, 2.75, 25.69], [-0.03, 1.33, 27.54], [-5.77, 10.89, 27.62], [1.8, 3.73, 29.17], [-0.06, 2.4, 29.6], [0.01, 2.22, 7.25], [-5.75, 10.01, 7.25], [0.01, 6.79, 8.47], [1.93, 5.45, 8.47], [1.93, 9.51, 10.37], [0.01, 8.15, 10.37], [0.0, 6.79, 12.28], [1.92, 5.44, 12.28], [1.92, 9.5, 14.2], [0.0, 8.15, 14.2], [-0.0, 6.79, 16.12], [1.92, 5.43, 16.12], [1.92, 9.5, 18.04], [0.0, 8.15, 18.04], [-0.0, 6.79, 19.96], [1.92, 5.43, 19.96], [1.92, 9.5, 21.88], [0.0, 8.15, 21.88], [0.0, 6.79, 23.8], [1.92, 5.43, 23.8], [1.92, 9.53, 25.73], [-0.0, 8.15, 25.71], [-0.02, 6.76, 27.61], [1.91, 5.45, 27.63], [2.01, 9.44, 29.57], [-0.01, 8.47, 29.13], [0.01, 7.65, 7.25], [1.93, 4.58, 7.25], [0.01, 12.22, 8.47], [1.93, 10.88, 8.47], [-5.75, 9.51, 10.37], [0.01, 13.59, 10.37], [0.0, 12.22, 12.28], [1.92, 10.87, 12.28], [-5.76, 9.5, 14.2], [-0.0, 13.58, 14.2], [-0.0, 12.22, 16.12], [1.92, 10.86, 16.12], [-5.76, 9.5, 18.04], [-0.0, 13.58, 18.04], [-0.0, 12.22, 19.96], [1.92, 10.86, 19.96], [-5.76, 9.5, 21.88], [0.0, 13.58, 21.88], [0.0, 12.22, 23.8], [1.92, 10.86, 23.8], [-5.75, 9.49, 25.73], [0.01, 13.56, 25.72], [0.0, 12.24, 27.66], [1.92, 10.86, 27.69], [-5.91, 9.58, 29.56], [-0.12, 13.57, 29.57], [0.01, 13.09, 7.25], [1.93, 10.01, 7.25], [3.85, 6.79, 8.47], [5.77, 5.45, 8.47], [-1.91, 4.08, 10.37], [3.85, 8.15, 10.37], [3.84, 6.79, 12.28], [5.76, 5.44, 12.28], [-1.92, 4.07, 14.2], [3.84, 8.15, 14.2], [3.84, 6.79, 16.12], [5.76, 5.43, 16.12], [-1.92, 4.07, 18.04], [3.84, 8.15, 18.04], [3.84, 6.79, 19.96], [5.76, 5.43, 19.96], [-1.92, 4.07, 21.88], [3.84, 8.15, 21.88], [3.84, 6.79, 23.8], [5.76, 5.43, 23.8], [-1.95, 4.11, 25.78], [3.82, 8.15, 25.72], [3.87, 6.76, 27.61], [5.75, 5.38, 27.54], [-1.86, 3.88, 29.58], [3.91, 7.96, 29.59], [3.85, 7.65, 7.25], [5.77, 4.58, 7.25], [1.02, 8.37, 48.75], [-2.47, 8.61, 48.68], [1.29, 11.27, 48.37], [-3.4, 5.24, 48.37], [1.42, 11.36, 45.46], [0.52, 8.01, 45.36], [-3.27, 5.33, 45.38], [-2.9, 8.31, 45.18], [-3.27, 5.34, 42.33], [0.96, 11.04, 42.13], [-2.88, 8.32, 42.13], [0.08, 7.68, 41.94], [-2.88, 8.33, 39.13], [3.91, 10.4, 38.94], [0.07, 7.69, 38.94], [0.47, 10.67, 38.74], [0.11, 7.69, 35.92], [-3.31, 8.0, 35.63], [0.5, 10.68, 35.77], [3.46, 10.08, 35.43], [0.4, 10.63, 32.85], [-0.47, 7.43, 32.43], [0.73, 13.52, 32.51], [-3.95, 7.43, 31.84], [-1.54, 11.99, 48.75], [-5.03, 12.23, 48.68], [-1.27, 14.89, 48.37], [-5.96, 8.86, 48.37], [-1.14, 14.99, 45.46], [-2.04, 11.63, 45.36], [-5.83, 8.95, 45.38], [-5.46, 11.93, 45.18], [-5.83, 8.96, 42.33], [-1.6, 14.66, 42.13], [-5.44, 11.94, 42.13], [-2.48, 11.3, 41.94], [-5.44, 11.95, 39.13], [1.35, 14.03, 38.94], [-2.49, 11.31, 38.94], [-2.09, 14.29, 38.74], [-2.47, 11.35, 35.92], [-5.88, 11.59, 35.72], [-2.04, 14.4, 35.74], [0.92, 13.71, 35.53], [-2.12, 14.37, 32.83], [-2.92, 11.12, 32.45], [5.78, 6.41, 31.97], [-6.17, 10.83, 31.54], [3.58, 4.75, 48.75], [0.09, 4.99, 48.68], [3.85, 7.65, 48.37], [-0.84, 1.62, 48.37], [3.98, 7.74, 45.46], [3.08, 4.39, 45.36], [-0.71, 1.71, 45.38], [-0.34, 4.69, 45.18], [-0.71, 1.72, 42.33], [3.52, 7.42, 42.13], [-0.32, 4.7, 42.13], [2.64, 4.06, 41.94], [-0.32, 4.71, 39.13], [6.47, 6.78, 38.94], [2.63, 4.07, 38.94], [3.03, 7.05, 38.74], [2.66, 4.07, 35.94], [-0.79, 4.4, 35.64], [3.12, 7.08, 35.73], [6.08, 6.52, 35.28], [2.92, 6.89, 32.83], [2.1, 3.59, 32.58], [3.21, 9.83, 32.34], [-1.49, 4.27, 31.92]], "relaxed_positions_A": [[-3.83, 6.79, 8.47], [-1.91, 5.45, 8.47], [-1.91, 9.51, 10.37], [-3.83, 8.15, 10.37], [-3.84, 6.79, 12.28], [-1.92, 5.44, 12.28], [-1.92, 9.5, 14.2], [-3.84, 8.15, 14.2], [-3.84, 6.79, 16.12], [-1.92, 5.43, 16.12], [-1.92, 9.5, 18.04], [-3.84, 8.15, 18.04], [-3.84, 6.79, 19.96], [-1.92, 5.43, 19.96], [-1.92, 9.5, 21.88], [-3.84, 8.15, 21.88], [-3.84, 6.79, 23.8], [-1.92, 5.43, 23.8], [-1.93, 9.52, 25.72], [-3.83, 8.13, 25.76], [-3.88, 6.84, 27.78], [-1.98, 5.45, 27.78], [-1.92, 9.68, 29.65], [-3.87, 8.32, 29.65], [-3.83, 7.65, 7.25], [-1.91, 4.58, 7.25], [-3.83, 12.22, 8.47], [-1.91, 10.88, 8.47], [-1.91, 14.94, 10.37], [3.85, 2.72, 10.37], [-3.84, 12.22, 12.28], [-1.92, 10.87, 12.28], [-1.92, 14.94, 14.2], [-3.84, 13.58, 14.2], [-3.84, 12.22, 16.12], [-1.92, 10.86, 16.12], [5.76, 4.07, 18.04], [3.84, 2.72, 18.04], [-3.84, 12.22, 19.96], [-1.92, 10.86, 19.96], [-1.92, 14.94, 21.88], [3.84, 2.72, 21.88], [-3.84, 12.22, 23.8], [-1.92, 10.86, 23.8], [-1.91, 14.89, 25.66], [-3.85, 13.58, 25.7], [-3.81, 12.22, 27.62], [-1.88, 10.87, 27.64], [5.81, 4.35, 29.68], [3.94, 3.0, 29.27], [-3.83, 13.09, 7.25], [-1.91, 10.01, 7.25], [0.01, 1.35, 8.47], [-5.75, 10.88, 8.47], [1.93, 4.08, 10.37], [0.01, 2.72, 10.37], [0.0, 1.36, 12.28], [-5.76, 10.87, 12.28], [1.92, 4.07, 14.2], [0.0, 2.72, 14.2], [0.0, 1.36, 16.12], [-5.76, 10.86, 16.12], [1.92, 4.07, 18.04], [0.0, 2.72, 18.04], [0.0, 1.36, 19.96], [-5.76, 10.86, 19.96], [1.92, 4.07, 21.88], [0.0, 2.72, 21.88], [0.0, 1.36, 23.8], [-5.76, 10.86, 23.8], [1.9, 4.06, 25.71], [-0.03, 2.74, 25.7], [-0.01, 1.32, 27.56], [-5.75, 10.9, 27.63], [1.77, 3.68, 29.12], [-0.08, 2.38, 29.65], [0.01, 2.22, 7.25], [-5.75, 10.01, 7.25], [0.01, 6.79, 8.47], [1.93, 5.45, 8.47], [1.93, 9.51, 10.37], [0.01, 8.15, 10.37], [0.0, 6.79, 12.28], [1.92, 5.44, 12.28], [1.92, 9.5, 14.2], [0.0, 8.15, 14.2], [0.0, 6.79, 16.12], [1.92, 5.43, 16.12], [1.92, 9.5, 18.04], [0.0, 8.15, 18.04], [0.0, 6.79, 19.96], [1.92, 5.43, 19.96], [1.92, 9.5, 21.88], [0.0, 8.15, 21.88], [0.0, 6.79, 23.8], [1.92, 5.43, 23.8], [1.91, 9.54, 25.75], [-0.0, 8.17, 25.72], [-0.04, 6.75, 27.64], [1.91, 5.45, 27.63], [2.02, 9.47, 29.61], [0.0, 8.55, 29.06], [0.01, 7.65, 7.25], [1.93, 4.58, 7.25], [0.01, 12.22, 8.47], [1.93, 10.88, 8.47], [-5.75, 9.51, 10.37], [0.01, 13.59, 10.37], [0.0, 12.22, 12.28], [1.92, 10.87, 12.28], [-5.76, 9.5, 14.2], [0.0, 13.58, 14.2], [0.0, 12.22, 16.12], [1.92, 10.86, 16.12], [-5.76, 9.5, 18.04], [0.0, 13.58, 18.04], [0.0, 12.22, 19.96], [1.92, 10.86, 19.96], [-5.76, 9.5, 21.88], [0.0, 13.58, 21.88], [0.0, 12.22, 23.8], [1.92, 10.86, 23.8], [-5.74, 9.5, 25.73], [0.03, 13.56, 25.72], [0.0, 12.26, 27.68], [1.91, 10.87, 27.71], [-5.88, 9.59, 29.59], [-0.1, 13.64, 29.56], [0.01, 13.09, 7.25], [1.93, 10.01, 7.25], [3.85, 6.79, 8.47], [5.77, 5.45, 8.47], [-1.91, 4.08, 10.37], [3.85, 8.15, 10.37], [3.84, 6.79, 12.28], [5.76, 5.44, 12.28], [-1.92, 4.07, 14.2], [3.84, 8.15, 14.2], [3.84, 6.79, 16.12], [5.76, 5.43, 16.12], [-1.92, 4.07, 18.04], [3.84, 8.15, 18.04], [3.84, 6.79, 19.96], [5.76, 5.43, 19.96], [-1.92, 4.07, 21.88], [3.84, 8.15, 21.88], [3.84, 6.79, 23.8], [5.76, 5.43, 23.8], [-1.96, 4.1, 25.78], [3.81, 8.15, 25.72], [3.87, 6.74, 27.6], [5.75, 5.36, 27.55], [-1.86, 3.87, 29.56], [3.88, 8.0, 29.54], [3.85, 7.65, 7.25], [5.77, 4.58, 7.25], [1.11, 8.42, 48.66], [-2.38, 8.67, 48.59], [1.37, 11.33, 48.28], [-3.32, 5.29, 48.28], [1.5, 11.42, 45.37], [0.6, 8.06, 45.27], [-3.19, 5.38, 45.29], [-2.82, 8.36, 45.09], [-3.19, 5.39, 42.24], [1.05, 11.09, 42.04], [-2.79, 8.37, 42.04], [0.16, 7.73, 41.85], [-2.8, 8.38, 39.04], [3.99, 10.46, 38.85], [0.15, 7.74, 38.85], [0.55, 10.72, 38.65], [0.16, 7.71, 35.85], [-3.28, 8.01, 35.57], [0.53, 10.69, 35.7], [3.48, 10.09, 35.36], [0.39, 10.65, 32.8], [-0.45, 7.44, 32.35], [0.71, 13.5, 32.53], [-3.97, 7.42, 31.83], [-1.45, 12.04, 48.66], [-4.95, 12.29, 48.59], [-1.19, 14.95, 48.28], [-5.88, 8.91, 48.28], [-1.06, 15.04, 45.37], [-1.96, 11.68, 45.27], [-5.75, 9.0, 45.29], [-5.38, 11.98, 45.09], [-5.75, 9.01, 42.24], [-1.51, 14.71, 42.04], [-5.35, 11.99, 42.04], [-2.4, 11.36, 41.85], [-5.36, 12.0, 39.04], [1.43, 14.08, 38.85], [-2.41, 11.36, 38.85], [-2.01, 14.34, 38.65], [-2.42, 11.38, 35.87], [-5.84, 11.62, 35.64], [-2.0, 14.42, 35.68], [0.95, 13.72, 35.47], [-2.12, 14.31, 32.8], [-2.93, 11.09, 32.49], [5.8, 6.41, 31.99], [-6.18, 10.82, 31.6], [3.67, 4.8, 48.66], [0.18, 5.05, 48.59], [3.93, 7.71, 48.28], [-0.76, 1.67, 48.28], [4.06, 7.8, 45.37], [3.16, 4.44, 45.27], [-0.63, 1.76, 45.29], [-0.26, 4.74, 45.09], [-0.63, 1.77, 42.24], [3.61, 7.47, 42.04], [-0.23, 4.75, 42.04], [2.72, 4.11, 41.85], [-0.24, 4.76, 39.04], [6.55, 6.84, 38.85], [2.71, 4.12, 38.85], [3.11, 7.1, 38.65], [2.71, 4.11, 35.87], [-0.75, 4.42, 35.58], [3.15, 7.09, 35.64], [6.1, 6.53, 35.2], [2.92, 6.9, 32.73], [2.13, 3.6, 32.54], [3.21, 9.85, 32.36], [-1.51, 4.26, 31.92]], "largest_force_eV_per_A": 0.044}, "notes_on_the_results": {"warnings": ["Alone, the slab of Si has states deep in its gap, as a face that isn't fully reconstructed does. Its bare levels, the dipole and the work may therefore be far from a real surface's, and so may the line-up where the crystals hardly bond.", "The joined cell has next to no gap in r²SCAN, so the offsets depend on how the states there are filled."]}, "run_times": ["structure search with the learned potential PET-MAD and D3 (228 atoms): 519 s on 16 vCPUs (AMD EPYC).", "r²SCAN+rVV10 potentials and edges of a bulk crystal in our DFT code, 2 runs (2 to 4 atoms): 5 to 6 s each on 16 vCPUs (AMD EPYC, Intel Xeon).", "HSE06 band edges of a bulk crystal in our DFT code (2 atoms): 6 s on 16 vCPUs (Intel Xeon).", "HSE06 band edges of a bulk crystal in our DFT code (4 atoms): 21 s on 16 vCPUs (AMD EPYC).", "r²SCAN+rVV10 relaxation of a slab in our DFT code, 3 runs (72 to 228 atoms): 85 to 534 s each on 16 vCPUs (AMD EPYC).", "r²SCAN+rVV10 single point of a slab in our DFT code, 3 runs (72 to 228 atoms): 41 to 235 s each on 16 vCPUs (AMD EPYC)."]}